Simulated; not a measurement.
{"formula": "Mg2MoO4(SeO3)", "space_group": "P2_1", "property": "Bader charges", "method": {"name": "r²SCAN, with Bader's analysis of the density", "program": "our DFT code", "known_error": "In our tests on over 100 crystals, our DFT code's and VASP's mean charges of an element differed by 0.01 e in the median, and by about 0.3 e at most, in perchlorates, where our DFT code's match a calculation with all the electrons."}, "notes": ["Sites are numbered by element in the order of the structure's list, and are given only where an element's atoms differ by 0.05 e or more.", "A Bader charge is not an oxidation state: in a salt it's usually smaller, and in an alloy it also counts how the atoms share the space.", "Our own script averages the atoms' charges, and gives any maximum of the density on a bond between two like atoms of a non-metal or metalloid to those atoms.", "The remaining notes are on the crystal's structure and ground state.", "In a wide-gap oxide of Ti, V, Nb, Ta, Mo or W, the gap in r²SCAN is typically 0 to 15% below the measured edge of absorption, by our tests."], "values": {"mean_charges_e": {"Mg": 1.78, "Mo": 2.76, "Se": 2.12, "O": -1.2}, "charges_of_unlike_sites_e": {"O1": -1.29, "O2": -1.31, "O3": -1.1, "O4": -1.11, "O5": -1.3, "O6": -1.22, "O7": -1.11}, "mean_basin_volumes_Å3": {"Mg": 5.0, "Mo": 10.7, "Se": 15.1, "O": 16.6}}, "structure": {"cell": {"a": 5.259, "b": 8.415, "c": 6.943, "beta": 97.98}, "sites": [["Mg", "2a", 0.0386, 0, 0.2677], ["Mg", "2a", 0.4356, 0.8242, 0.0109], ["Mo", "2a", 0.4168, 0.3283, 0.4861], ["Se", "2a", 0.0391, 0.1293, 0.8781], ["O", "2a", 0.1604, 0.6592, 0.949], ["O", "2a", 0.1888, 0.3107, 0.8736], ["O", "2a", 0.1999, 0.4781, 0.5301], ["O", "2a", 0.254, 0.1461, 0.4573], ["O", "2a", 0.2651, 0.0346, 0.0375], ["O", "2a", 0.3276, 0.8202, 0.3106], ["O", "2a", 0.4693, 0.8696, 0.7339]], "relaxed_in": "r²SCAN", "starting_structure": "a guess, made by putting other elements into another crystal's structure, and relaxing or resizing it with learned potentials"}, "ground_state": {"method": "r²SCAN", "program": "our DFT code", "energy_above_hull_meV_per_atom": 5, "magnetic_order": "none"}, "run_times": {"this_property": ["Our DFT code, r²SCAN single point with Bader charges (22 atoms, 126 k-points): 19 s on 16 vCPUs (AMD EPYC)."]}}